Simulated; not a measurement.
{"formula": "ZrV2Ru5B2", "space_group": "P4/mbm", "property": "Bader charges", "method": {"name": "r²SCAN, with Bader's analysis of the density", "program": "our DFT code", "known_error": "In our tests on over 100 crystals, our DFT code's and VASP's mean charges of an element differed by 0.01 e in the median, and by about 0.3 e at most, in perchlorates, where our DFT code's match a calculation with all the electrons."}, "notes": ["Sites are numbered by element in the order of the structure's list, and are given only where an element's atoms differ by 0.05 e or more.", "A Bader charge is not an oxidation state: in a salt it's usually smaller, and in an alloy it also counts how the atoms share the space.", "Our own script averages the atoms' charges, and gives any maximum of the density on a bond between two like atoms of a non-metal or metalloid to those atoms.", "Electrons between the atoms, as in an electride, count as an atom's unless the density has a maximum there.", "The remaining notes are on the crystal's structure and ground state.", "r²SCAN can give a metal moments that are too large, or that the real one lacks, and can choose the wrong order."], "caution": "The crystal's structure or ground state is in some doubt; see the notes after the results.", "values": {"mean_charges_e": {"Zr": 1.43, "V": 1.21, "Ru": -0.71, "B": -0.17}, "charges_of_unlike_sites_e": {"Ru1": -0.46, "Ru2": -0.77}, "mean_basin_volumes_Å3": {"Zr": 11.6, "V": 10.6, "Ru": 16.5, "B": 7.1}}, "structure": {"cell": {"a": 9.303, "c": 2.991}, "sites": [["Zr", "2a", 0, 0, 0], ["V", "4g", 0.1768, 0.6768, 0], ["Ru", "2c", 0, 0.5, 0.5], ["Ru", "8j", 0.076, 0.2199, 0.5], ["B", "4g", 0.3785, 0.8785, 0]], "relaxed_in": "r²SCAN", "starting_structure": "a guess, made by putting other elements into a known structure and scaling its cell"}, "ground_state": {"method": "r²SCAN", "program": "our DFT code", "energy_above_hull_meV_per_atom": 228, "magnetic_order": "antiferromagnetic", "kind_of_order_is_decided_in_this_method": false}, "notes_on_the_results": {"notes": ["The remaining notes are on the crystal's structure and ground state.", "The magnetic order is undecided, since the lowest states are too close to rank with confidence."]}, "run_times": {"this_property": ["Our DFT code, r²SCAN single point with Bader charges (20 atoms, 352 k-points, spin-polarised): 2.8 min on 16 vCPUs (Intel Xeon)."]}}